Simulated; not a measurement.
{"formula": "Hf2MnNi3", "space_group": "P6_3/mmc", "property": "magnetic ground state among collinear orders", "method": {"name": "r²SCAN", "program": "dft", "known_error": "On metals of V to Ni other than oxides and halides in our tests, it told rightly whether a magnet has a net moment or is an antiferromagnet in 82 of 96, made strong magnets' net moments 14% too large on average, and gave moments to 13 of 22 that have no magnetic order. Its competing phases and elements may have used any of our builds. Put on one zero, their energies agreed within 0.13 meV per atom in nine of ten, but about one magnetic run in fifty ended in another state."}, "notes": ["The moments are spins alone, and a site's is that within a sphere whose radius is about 0.4 of its atom's shortest bond.", "The values with spin–orbit coupling rest on a further run, with no atom moved and the spins started along c. All the others leave it out.", "Plain r²SCAN's moments in the antiferromagnetic metals that we tested were about right where the measured ones are large, but 1 to 2 μB too high where those are about 2 μB or less. Plain r²SCAN also gives moments, small or large, to many metals that have no magnetic order."], "caution": "Some of these results are doubtful; see the notes after them.", "values": {"magnetic_order": "antiferromagnetic", "kind_of_order_is_decided_in_this_method": true, "net_moment_μB_per_formula_unit": 0.0, "site_moments_μB": {"Hf": [0.08, -0.08], "Mn": [3.14, -3.14], "Ni": [0.35, -0.35, 0.26, -0.26]}, "with_spin_orbit": {"sizes_of_spin_moments_μB": {"Mn": 3.15, "Ni": 0.32}}, "without_it_on_the_same_k_points": {"sizes_of_spin_moments_μB": {"Mn": 3.15, "Ni": 0.32}}, "list_of_orders": [{"order": "the ground state's order (spins opposed in none of the Mn–Mn pairs at 3.99 Å and 2/3 at 4.95 Å)", "energy_meV_per_magnetic_atom": -4.5}, {"order": "parallel spins", "energy_meV_per_magnetic_atom": 0}, {"order": "spins opposed in half of the Mn–Mn pairs at 3.99 Å and none at 4.95 Å", "energy_meV_per_magnetic_atom": 44}, {"order": "spins opposed in all of the Mn–Mn pairs at 3.99 Å and none at 4.95 Å", "energy_meV_per_magnetic_atom": 47}]}, "structure": {"cell": {"a": 4.952, "c": 7.954}, "sites": [["Hf", "4f", "1/3", "2/3", 0.0621], ["Mn", "2a", 0, 0, 0], ["Ni", "6h", 0.8308, 0.6616, 0.25]], "relaxed_in": "r²SCAN", "starting_structure": "a guess, made by putting other elements into a structure that a learned potential had relaxed, and scaling its cell"}, "ground_state": {"method": "r²SCAN", "program": "dft", "energy_above_hull_meV_per_atom": 35}, "notes_on_the_results": {"notes": ["By their coarse meshes of k-points, the list's energies can be several meV off.", "Spins are parallel out to 3.98 Å, and opposed in 2/3 of the Mn–Mn pairs at 4.95 Å and in 2/3 at 6.35 Å. The spins form alternating (100) layers, 4.3 Å apart.", "This is the lowest state found from seven collinear starts. The list's distances and energies, per Mn, are from rougher runs with fewer k-points, on the structure relaxed from parallel spins. With the two compared states relaxed and with the full k-points, this state lies 6.8 meV per Mn below parallel spins. The list leaves out further states, from +47 up."]}}